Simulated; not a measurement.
{"formula": "Nb12Au3Al", "space_group": "Pmmm", "property": "Bader charges", "method": {"name": "r²SCAN, with Bader's analysis of the density", "program": "our DFT code", "known_error": "In our tests on over 100 crystals, our DFT code's and VASP's mean charges of an element differed by 0.01 e in the median, and by about 0.3 e at most, in perchlorates, where our DFT code's match a calculation with all the electrons."}, "notes": ["Sites are numbered by element in the order of the structure's list, and are given only where an element's atoms differ by 0.05 e or more.", "A Bader charge is not an oxidation state: in a salt it's usually smaller, and in an alloy it also counts how the atoms share the space.", "Our own script averages the atoms' charges, and gives any maximum of the density on a bond between two like atoms of a non-metal or metalloid to those atoms.", "Electrons between the atoms, as in an electride, count as an atom's unless the density has a maximum there.", "The values leave out spin–orbit coupling."], "structure": {"cell": {"a": 5.203, "b": 5.217, "c": 10.421}, "sites": [["Nb", "2i", 0.2479, 0, 0], ["Nb", "2j", 0.2536, 0, 0.5], ["Nb", "2r", 0, 0.5, 0.1218], ["Nb", "2r", 0, 0.5, 0.3707], ["Nb", "4v", 0.5, 0.2506, 0.2561], ["Au", "1f", 0.5, 0.5, 0], ["Au", "2q", 0, 0, 0.2481], ["Al", "1h", 0.5, 0.5, 0.5]], "relaxed_in": "r²SCAN", "starting_structure": "a guess, made by putting other elements into another crystal's structure, and relaxing or resizing it with learned potentials"}, "values": {"mean_charges_e": {"Nb": 0.46, "Au": -1.78, "Al": -0.11}, "charges_of_unlike_sites_e": {"Nb1": 0.6, "Nb2": 0.32, "Nb3": 0.59, "Nb4": 0.35, "Nb5": 0.43}, "mean_basin_volumes_Å3": {"Nb": 16.6, "Au": 22.8, "Al": 14.9}}, "ground_state": {"method": "r²SCAN", "program": "our DFT code", "energy_above_hull_meV_per_atom": 6, "magnetic_order": "none"}, "run_times": {"this_property": ["Our DFT code, r²SCAN single point with Bader charges (16 atoms, 320 k-points): 20 s on 16 vCPUs (AMD EPYC)."]}}